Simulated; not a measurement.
{"material": "I4/mmm Rb₂HgO₂(001) on Pa-3 RuS₂(100)", "family": "junctions of semiconductors and insulators", "design": {"substrate": "RuS2", "film": "Rb2HgO2", "fit": 1}, "method": "One abrupt interface between two stoichiometric slabs in vacuum, at 0 K, with the film strained to the substrate. Indices are on the axes of each space group's standard setting. Each crystal was relaxed beforehand in r²SCAN+rVV10 in VASP. The learned potential PET-MAD ranked its faces and endings, and with D3 chose the arrangement, and but for magnetic metals and some other magnets set the film's thinning and inner displacements and each slab's far face, which DFT holds as they are. r²SCAN+rVV10 in our DFT code (PAW, 480 eV, dipole correction) relaxed up to 6 Å on each side of the interface, and the same atoms of each slab alone, for up to three pairs of endings. The values are those of the pair with the highest work of separation less the cost of its two cuts, which is the potential's less what the bare slabs gain in DFT. Band edges are those of the unstrained bulk crystals in HSE06, plus any spin–orbit shift from r²SCAN in VASP, lined up by the atoms' potentials in each slab's middle, and followed to the interface along any field there.", "check_against_measurements": {"summary": "The valence offsets were compared with published measurements on 103 pairs, whatever face was measured, and the conduction offsets on 40, many of them derived from measured gaps. They were 0.91 and 0.93 eV off (root mean square). Half of the valence offsets were within 0.38 eV, but 19 missed by over 1 eV, and the worst by 3.9 eV. Sorted afterwards, those with a face that is said to be made neutral by a partly filled plane, or with a warning of a field, did no better than predicting no change, and those with a gap of over 6 eV were about 1.2 eV off. The work and the dipole are unchecked. About a fifth of the library was added after this comparison: most of its magnets, ordered alloys and semimetals, every crystal of over 24 atoms, and those with Pr, Nd or a noble gas.", "properties": {"valence offset": {"bar": "missed, with a mean error in a change of 0.92 eV, against a bar of 0.35 and 1.76 for predicting no change", "least_change_taken_as_resolved": "0.95 eV"}, "conduction offset": {"bar": "missed, with a mean error in a change of 0.70 eV, against a bar of 0.35 and 1.42 for predicting no change", "least_change_taken_as_resolved": "0.95 eV"}}}, "known_limit": "Our DFT code often warns that a k-mesh, which is shifted off Γ, lacks the crystal's symmetry. For 107 bulk crystals with that warning, the HSE06 gaps were within 0.1 eV of VASP's. Its effect on the slabs is untested.", "warnings": ["Nothing tests how far the two crystals would react in time, or whether this interface could be grown. Other faces, endings or oxygen contents can give very different values."], "caution": "Some of these results are doubtful; see the notes after them.", "substrate": {"formula": "RuS2", "space_group": "Pa-3", "lattice_lengths_A": [5.618, 5.618, 5.618], "face": "(100)", "cells_in_the_ending": 1, "outer_planes_before_relaxing": "S₂, Ru₂ at 0.6 Å, S₂ at 1.3 Å, S₂ at 2.8 Å", "on_the_relaxed_bare_face": "each element's outermost atom lies at a depth of 0.0 Å for S and 0.7 Å for Ru", "hse06_gap_eV": 1.75, "r2scan_rvv10_gap_without_spin_orbit_coupling_eV": 0.89, "spin_orbit_coupling_included": true, "bare_ionisation_energy_eV": 6.11, "bare_electron_affinity_eV": 4.36}, "film": {"formula": "Rb2HgO2", "space_group": "I4/mmm", "lattice_lengths_A": [4.087, 4.087, 14.263], "face": "(001)", "cells_in_the_ending": 1, "outer_planes_before_relaxing": "Rb, O at 0.4 Å, Hg at 2.4 Å", "on_the_relaxed_bare_face": "each element's outermost atom lies at a depth of 0.0 Å for Rb, 0.5 Å for O and 2.5 Å for Hg", "note": "The lattice lengths are the unstrained crystal's, and the bare levels the strained film's.", "hse06_gap_eV": 3.39, "r2scan_rvv10_gap_without_spin_orbit_coupling_eV": 2.46, "spin_orbit_coupling_included": true, "bare_ionisation_energy_eV": 3.37, "bare_electron_affinity_eV": -0.03}, "fit": "2 cells of Rb₂HgO₂(001) on 1 of RuS₂(100), with [110] along [010], in 31.6 Å² and 78 atoms; the film is strained by −2.8% and −2.8% in the plane and +1.8% along its normal", "values": {"valence_offset_eV": 1.15, "conduction_offset_eV": 2.8, "work_of_separation_J_per_m2": 0.3, "shortest_distance_across_A": 3.4, "interface_dipole_eV": -1.59, "alignment": "staggered (type II), with the lower conduction edge in RuS₂ and the higher valence edge in Rb₂HgO₂"}, "standard_errors": {"valence_offset_eV": 0.2, "conduction_offset_eV": 0.2, "interface_dipole_eV": 0.2}, "definitions": {"valence_offset_eV": "The film's valence edge less the substrate's.", "conduction_offset_eV": "The film's conduction edge less the substrate's.", "work_of_separation_J_per_m2": "The energy to part the interface into two relaxed slabs, with the film still strained.", "shortest_distance_across_A": "The shortest distance between an atom of the substrate and one of the film.", "interface_dipole_eV": "How far joining raises the film's levels against the substrate's, from where a common vacuum level puts them.", "standard_errors": "Rough allowances for tied endings, a field in a slab, charge in r²SCAN's bands or a semimetal's gap on the k-mesh. They aren't statistical, and leave out the method's own error."}, "search": ["the learned potential PET-MAD, with D3's dispersion, relaxed 32 placings, and has a work of separation of 0.37 J/m² for this one", "RuS₂ ends, before relaxing and in one cell of its face, in S₂, Ru₂ at 0.6 Å, S₂ at 1.3 Å, S₂ at 2.8 Å", "Rb₂HgO₂ ends, before relaxing and in one cell of its face, in Rb, O at 0.4 Å, Hg at 2.4 Å"], "other_endings": [], "bonding": "shortest distance across 3.40 Å (Rb–S, the film's atom first); contacts within 1.17 times their covalent radii and 0.7 Å of both atoms' shortest: Rb–S 9.5 per nm² at 3.40–3.59 Å, Rb–Ru 6.3 per nm² at 4.13–4.20 Å", "structure": {"cell_A": [[5.618, 0.0, 0.0], [0.0, 5.618, 0.0], [0.0, 0.0, 57.6]], "symbols": "S S Ru Ru S S S S Ru Ru S S S S Ru Ru S S S S Ru Ru S S S S Ru Ru S S S S Ru Ru S S S S Ru Ru S S S S Ru Ru S S Rb O Hg O Rb Rb O Hg O Rb Rb O Hg O Rb Rb O Hg O Rb Rb O Hg O Rb Rb O Hg O Rb", "substrate_atoms": 48, "positions_from_the_learned_potential_A": [[3.44, 3.38, 7.14], [4.99, 0.56, 7.14], [5.59, 2.7, 7.84], [2.85, 5.5, 7.84], [2.18, 2.1, 8.34], [0.63, 4.91, 8.35], [3.43, 4.97, 9.91], [5.0, 2.16, 9.91], [5.61, 5.61, 10.55], [2.82, 2.8, 10.55], [2.17, 0.63, 11.19], [0.64, 3.44, 11.19], [3.44, 3.44, 12.74], [4.99, 0.63, 12.74], [0.0, 2.81, 13.36], [2.81, 0.0, 13.36], [2.18, 2.18, 13.99], [0.63, 4.99, 13.99], [3.44, 4.99, 15.54], [4.99, 2.18, 15.54], [0.0, 0.0, 16.17], [2.81, 2.81, 16.17], [2.18, 0.63, 16.8], [0.63, 3.44, 16.8], [3.44, 3.44, 18.35], [4.99, 0.63, 18.35], [0.0, 2.81, 18.98], [2.81, 0.0, 18.98], [2.18, 2.18, 19.61], [0.63, 4.99, 19.61], [3.44, 4.99, 21.16], [4.99, 2.18, 21.16], [0.0, 0.0, 21.79], [2.81, 2.81, 21.79], [2.18, 0.63, 22.42], [0.63, 3.44, 22.42], [3.44, 3.44, 23.97], [4.98, 0.63, 23.97], [0.01, 2.81, 24.61], [2.79, 5.62, 24.61], [2.17, 2.16, 25.23], [0.63, 4.97, 25.23], [3.44, 4.92, 26.81], [4.98, 2.11, 26.82], [0.03, 5.52, 27.3], [2.77, 2.72, 27.29], [2.16, 0.6, 27.99], [0.64, 3.4, 27.99], [4.68, 1.94, 50.46], [4.68, 4.75, 49.9], [4.68, 4.75, 47.93], [4.67, 4.74, 45.97], [4.67, 1.94, 45.49], [4.67, 4.75, 43.15], [4.67, 1.94, 42.68], [4.67, 1.94, 40.69], [4.67, 1.94, 38.71], [4.67, 4.75, 38.23], [4.67, 1.94, 35.89], [4.67, 4.75, 35.44], [4.68, 4.76, 33.47], [4.69, 4.76, 31.52], [4.69, 1.95, 30.8], [1.87, 4.75, 50.46], [1.87, 1.94, 49.9], [1.87, 1.94, 47.93], [1.86, 1.94, 45.97], [1.86, 4.75, 45.49], [1.87, 1.94, 43.15], [1.87, 4.75, 42.68], [1.86, 4.74, 40.69], [1.86, 4.74, 38.71], [1.86, 1.94, 38.23], [1.87, 4.75, 35.89], [1.86, 1.93, 35.46], [1.87, 1.93, 33.48], [1.88, 1.93, 31.54], [1.87, 4.73, 30.97]], "relaxed_positions_A": [[3.44, 3.38, 7.14], [4.99, 0.56, 7.14], [5.59, 2.7, 7.84], [2.85, 5.5, 7.84], [2.18, 2.1, 8.34], [0.63, 4.91, 8.35], [3.43, 4.97, 9.91], [5.0, 2.16, 9.91], [5.61, 5.61, 10.55], [2.82, 2.8, 10.55], [2.17, 0.63, 11.19], [0.64, 3.44, 11.19], [3.44, 3.44, 12.74], [4.99, 0.63, 12.74], [0.0, 2.81, 13.36], [2.81, 0.0, 13.36], [2.18, 2.18, 13.99], [0.63, 4.99, 13.99], [3.44, 4.99, 15.54], [4.99, 2.18, 15.54], [0.0, 0.0, 16.17], [2.81, 2.81, 16.17], [2.18, 0.63, 16.8], [0.63, 3.44, 16.8], [3.44, 3.44, 18.35], [4.99, 0.63, 18.35], [0.0, 2.81, 18.98], [2.81, 0.0, 18.98], [2.18, 2.18, 19.61], [0.63, 4.99, 19.61], [3.44, 4.99, 21.16], [4.99, 2.18, 21.16], [0.0, 0.0, 21.79], [2.81, 2.81, 21.79], [2.18, 0.63, 22.42], [0.63, 3.44, 22.42], [3.45, 3.44, 23.96], [4.98, 0.63, 23.96], [-0.0, 2.8, 24.6], [2.81, 5.61, 24.6], [2.17, 2.16, 25.24], [0.63, 4.97, 25.24], [3.44, 4.93, 26.8], [4.98, 2.11, 26.8], [0.03, 5.52, 27.31], [2.77, 2.72, 27.31], [2.17, 0.61, 28.0], [0.63, 3.41, 27.99], [4.69, 1.94, 50.47], [4.69, 4.75, 49.91], [4.69, 4.75, 47.94], [4.68, 4.74, 45.97], [4.68, 1.94, 45.5], [4.68, 4.75, 43.16], [4.68, 1.94, 42.69], [4.68, 1.94, 40.7], [4.68, 1.94, 38.72], [4.68, 4.75, 38.24], [4.68, 1.94, 35.9], [4.68, 4.75, 35.42], [4.69, 4.75, 33.45], [4.7, 4.73, 31.49], [4.7, 1.92, 30.86], [1.88, 4.75, 50.47], [1.88, 1.94, 49.91], [1.88, 1.94, 47.94], [1.87, 1.94, 45.97], [1.87, 4.75, 45.5], [1.88, 1.94, 43.16], [1.88, 4.75, 42.69], [1.87, 4.74, 40.7], [1.87, 4.74, 38.72], [1.87, 1.94, 38.24], [1.88, 4.75, 35.9], [1.87, 1.94, 35.45], [1.89, 1.93, 33.48], [1.89, 1.91, 31.52], [1.89, 4.72, 31.03]], "largest_force_eV_per_A": 0.041}, "notes_on_the_results": {"warnings": ["In r²SCAN's narrower gaps the two crystals' bands overlap, so charge that passes between them may make the offsets too small."]}, "run_times": ["structure search with the learned potential PET-MAD and D3 (78 atoms): 139 s on 16 vCPUs (AMD EPYC).", "r²SCAN+rVV10 potentials and edges of a bulk crystal in our DFT code, 2 runs (5 to 12 atoms): 5 s each on 16 vCPUs (AMD EPYC).", "HSE06 band edges of a bulk crystal in our DFT code, 2 runs (5 to 12 atoms): 8 to 9 s each on 16 vCPUs (AMD EPYC).", "r²SCAN+rVV10 relaxation of a slab in our DFT code, 3 runs (30 to 78 atoms): 43 to 346 s each on 16 vCPUs (AMD EPYC, Intel Xeon).", "r²SCAN+rVV10 single point of a slab in our DFT code, 3 runs (30 to 78 atoms): 18 to 93 s each on 16 vCPUs (AMD EPYC)."]}